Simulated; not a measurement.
{"formula": "NiPd3As8", "space_group": "R-3", "property": "orbital make-up of the electronic states", "method": {"name": "r²SCAN, with Löwdin's projections of the states", "program": "our DFT code", "known_error": "In our tests on 61 crystals, our DFT code and VASP agreed within 0.05 eV on a centre and 1 point on a share nine times in ten, but another choice of orbitals often changes a share by 10 to 60% of itself, and typically moves a centre by 0.1 eV, or by 0.3 for an early metal's d and 0.7 for a metal's p."}, "notes": ["Our DFT code projects the states on free atoms' orbitals, made orthogonal by Löwdin's method, and our own script averages over energy, so counts and shares are approximate.", "A shell's centre is the mean energy of the middle 80% of its filled states, over all its element's atoms, and its marks are the means around their 10% and 90% points. Its count includes its share of the bonds, so a formally empty shell has one too.", "Energies are from the Fermi level, and states are counted down to −12 eV, or −17 for As 4s and As 4p. A shell may have gaps between its marks, so its centre is a mean and needn't be a level. Weight in a distant band can pull a mark far out, and the centre too.", "Densities of states are of both spins, and are converged to about 5%, except beside narrow peaks and in dips. Those at the Fermi level are averaged over about 0.1 eV, so beside a steep edge they take in its tail.", "The rest of the states lies in shells that aren't named, such as most elements' outer s, or in no orbital, as between the atoms. Most metals' empty p shells aren't projected on, so their neighbours' counts and shares take in part of that weight."], "values": {"filled_shells": {"Ni 3d": {"electrons_per_atom": 8.7, "centre_eV": -2.62, "lower_mark_eV": -4.0, "upper_mark_eV": -1.7}, "Pd 4d": {"electrons_per_atom": 8.9, "centre_eV": -4.04, "lower_mark_eV": -5.7, "upper_mark_eV": -2.6}, "As 4s": {"electrons_per_atom": 1.7, "centre_eV": -10.95, "lower_mark_eV": -13.2, "upper_mark_eV": -5.4}, "As 4p": {"electrons_per_atom": 3.4, "centre_eV": -3.42, "lower_mark_eV": -7.3, "upper_mark_eV": -0.8}}, "states_at_the_fermi_level_per_eV_per_atom": 0.17, "mean_states_per_eV_per_atom_in_ranges_from_the_fermi_level": {"−1.5 to 0 eV": 0.44, "−0.3 to 0 eV": 0.3, "0 to 0.3 eV": 0.13, "0 to 1.5 eV": 0.33}, "shares_at_the_fermi_level_percent": {"As 4p": 69, "Pd 4d": 10, "Ni 3d": 10, "As 4s": 7, "the rest": 4}, "states_at_the_fermi_level_per_eV_per_atom_of_its_element": {"Ni 3d": 0.2, "Pd 4d": 0.068, "As 4s": 0.018, "As 4p": 0.18}}, "structure": {"cell": {"a": 8.425, "c": 10.34}, "sites": [["Ni", "3a", 0, 0, 0], ["Pd", "9e", 0.5, 0, 0], ["As", "6c", 0, 0, 0.3841], ["As", "18f", 0.0112, 0.2484, 0.8758]], "relaxed_in": "r²SCAN", "starting_structure": "a guess, made by putting other elements into another crystal's structure, and relaxing or resizing it with learned potentials"}, "ground_state": {"method": "r²SCAN", "program": "our DFT code", "energy_above_hull_meV_per_atom": 12, "magnetic_order": "none"}, "notes_on_the_results": {"notes": ["Within 1.5 eV of the Fermi level the density of states, per eV and atom and averaged over about 0.1 eV, is highest (0.63) at −0.90 eV. Within 1.5 eV of the Fermi level it is lowest (0.12) at +0.10 eV."]}, "run_times": {"this_property": ["Our DFT code, r²SCAN single point with density of states (12 atoms, 6×6×6 k-mesh, 11×11×11 k-mesh for the density of states): 35 s on 16 vCPUs (AMD EPYC)."]}}